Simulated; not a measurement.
{"property": "how strain changes a point defect's energies", "host": "zinc-blende GaP", "formula": "GaP", "defect": "N on a site of P", "symbol": "N_P", "method": "Plane-wave PAW DFT, in a supercell of 256 sites with one k-point away from Γ, Gaussian smearing of 0.01 eV and no symmetry, at 0 K and without vibrations, dispersion or spin–orbit coupling. Each charge starts from its own lowest site, structure and spin, which a search of many sites, rebonded shapes and random moves had found in r²SCAN and HSE06, without strain and with an older build. HSE06 relaxed the atoms to 0.005 eV/Å without strain, and to 0.01 at each strain of the series. DD-r²SCAN and r²SCAN each moved the atoms again, without strain. Each method has its own lattice and elastic constants, and its cutoff's middle is 510 eV in HSE06, 570 eV in DD-r²SCAN and 570 eV in r²SCAN. DD-r²SCAN is a dielectric-dependent global hybrid on r²SCAN, whose 10.7% of exact exchange is the inverse of r²SCAN's optical permittivity. G₀W₀ gives only the slope of the host's gap, on r²SCAN's orbitals and lattice and among 6×6×6 k-points. Each relaxed cell was searched for lower electronic states. A strained one starts from the unstrained structure and magnetic order, so another form may come lower under strain. Dipoles come from the stress less the perfect supercell's, averaged over the defect's own symmetry.", "known_error": "Against measurements, and as a share of their mean size, HSE06 missed the volumes of 12 dopants in Si, Ge, GaAs and diamond by 20% on average, the pressure shifts of 16 levels in Si, Ge, GaAs and InP by 19%, and the traceless dipoles of 6 defects in Si and diamond by 26%, with every clear sign right. Most of those levels' shifts are largely the band's own. No other host was checked, and so no oxide or nitride.", "definitions": "Strain and stress are positive in tension. The conventional cell's a lies along x and its b in the plane of x and y, and tensors are listed as xx, yy, zz, yz, xz and xy. The elastic dipole is minus the formation energy's slope in the strain, with the atoms' chemical potentials fixed. The relaxation volume is that energy's slope in the pressure, where 1 Å³ is 6.24 meV/GPa. It's the crystal's change of volume at a fixed number of sites. An atom's listed neighbours are only its nearest, and may leave out bonds that are over about a tenth longer. Under biaxial strain the crystal is a film on the named plane with a free face, and under uniaxial stress a bar along the named direction with free sides, both by linear elasticity.", "notes": [], "host_crystal": {"space_group": "F-43m", "a_b_c_Å": {"HSE06": [5.465, 5.465, 5.465], "DD-r²SCAN": [5.444, 5.444, 5.444], "r²SCAN": [5.452, 5.452, 5.452]}, "volume_per_atom_Å3": {"HSE06": 20.4, "DD-r²SCAN": 20.17, "r²SCAN": 20.26}, "bulk_modulus_GPa": {"HSE06": 88, "DD-r²SCAN": 91, "r²SCAN": 88}, "elastic_constants_in_HSE06_GPa": {"C11": 142, "C12": 61, "C44": 72}, "band_gap_eV": {"HSE06": 2.27, "DD-r²SCAN": 2.35, "r²SCAN": 1.85}, "gap_under_pressure_meV_per_GPa": {"HSE06": -19.7, "DD-r²SCAN": -18.0, "r²SCAN": -19.1, "G₀W₀": -13.3}}, "states": [{"charge": 0, "net_spin_μB": 0, "structure_in_HSE06": {"point_group_within_0.04_Å": "-43m", "in_words": "One N has 4 Ga at 2.06 Å, and lies on a site of P, which in the perfect crystal has 4 neighbours at a mean 2.37 Å. The host's other largest moves are Ga by 0.31 Å, Ga by 0.31 Å, Ga by 0.31 Å and Ga by 0.31 Å.", "nearest_atoms_Å": ["N 0.00 0.00 0.00", "Ga 1.19 -1.19 -1.19", "Ga 1.19 1.19 1.19", "Ga -1.19 -1.19 1.19", "Ga -1.19 1.19 -1.19"]}, "Bader_charges_and_volumes_in_HSE06": "N -1.56 e and 16.3 Å³; the perfect host's Ga +0.97 e and 14.6 Å³; the perfect host's P -0.97 e and 26.2 Å³", "elastic_dipole_eV": {"HSE06": [-12.4, -12.4, -12.4, 0.0, 0.0, 0.0], "DD-r²SCAN": [-12.4, -12.4, -12.4, 0.0, 0.0, 0.0], "r²SCAN": [-11.9, -11.9, -11.9, 0.0, 0.0, 0.0]}, "relaxation_volume_Å3": {"HSE06": -22.6, "DD-r²SCAN": -21.9, "r²SCAN": -21.8}, "slopes_of_the_formation_energy": {"meV_per_%_of_biaxial_strain": {"(0 0 1)": {"HSE06": 141, "DD-r²SCAN": 142, "r²SCAN": 137}}, "meV_per_%_of_strain_under_uniaxial_stress": {"[1 1 0]": {"HSE06": 69, "DD-r²SCAN": 70, "r²SCAN": 67}}}}], "agreement_of_the_methods": "Each of the defect's volumes and slopes has 3 methods. Of the 3 that aren't close to zero, they agree on every sign, and their range is a median 4% of the largest size. With r²SCAN in a supercell of 512 sites with its own shape and k-point, the relaxation volume of the charge 0 is -21.8 Å³ against -21.8, which differs by 0% of the host's volume per atom. Its dipole's components change by up to 0.0 eV and its principal values by 0.0, of at most 11.9.", "series_in_HSE06": {"hydrostatic_pressure": {"volume_change_%": [-1.5, 0.0, 1.5], "pressure_GPa": [1.36, 0.0, -1.27], "band_gap_eV": [2.246, 2.271, 2.295], "charge_0": {"change_in_formation_energy_meV": [-189, 0, 182], "mean_distance_from_N_to_its_4_nearest_Ga_Å": [2.044, 2.055, 2.066]}}, "biaxial_strain_on_(0 0 1)": {"strain_%": [-2.0, -1.0, 0.0, 1.0, 2.0], "stress_GPa": [-3.21, -1.55, 0.0, 1.46, 2.82], "volume_change_per_unit_strain": 1.14, "band_gap_eV": [2.047, 2.16, 2.271, 2.114, 1.96], "charge_0": {"change_in_formation_energy_meV": [-295, -144, 0, 138, 270], "mean_distance_from_N_to_its_4_nearest_Ga_Å": [2.038, 2.046, 2.055, 2.064, 2.072]}}, "uniaxial_stress_along_[1 1 0]": {"strain_%": [-1.0, 0.0, 1.0], "stress_GPa": [-1.5, 0.0, 1.44], "volume_change_per_unit_strain": 0.56, "band_gap_eV": [2.176, 2.271, 2.184], "charge_0": {"change_in_formation_energy_meV": [-70, 0, 68], "mean_distance_from_N_to_its_4_nearest_Ga_Å": [2.051, 2.055, 2.059]}}}, "run_times": ["HSE06 relaxation and search for lower states of the perfect supercell, in the DFT code (256 atoms): 81 s on one H100.", "HSE06 relaxation and search for lower states, in the DFT code (256 atoms): 76 s on one H200.", "HSE06 relaxations and searches for lower states under strain of the perfect supercell, in the DFT code, 3 runs (256 atoms): 134 to 250 s each on one H200.", "HSE06 relaxations and searches for lower states under strain, in the DFT code (256 atoms): 552 s on one H200.", "DD-r²SCAN relaxation and search for lower states of the perfect supercell, in the DFT code (256 atoms): 99 s on one H200.", "DD-r²SCAN relaxation and search for lower states, in the DFT code (256 atoms): 96 s on one H200.", "r²SCAN relaxation and search for lower states of the perfect supercell, in the DFT code, 2 runs (256 to 512 atoms): 223 to 976 s each on 32 vCPUs (AMD EPYC, Intel Xeon).", "r²SCAN relaxation and search for lower states, in the DFT code, 2 runs (256 to 512 atoms): 218 to 1,049 s each on 32 vCPUs (AMD EPYC, Intel Xeon).", "r²SCAN relaxation and search for lower states of the perfect supercell, in the DFT code, in which at least one calculation stopped for want of memory (512 atoms): 503 s on 32 vCPUs (Intel Xeon).", "r²SCAN relaxation and search for lower states, in the DFT code, in which at least one calculation stopped for want of memory (512 atoms): 904 s on 32 vCPUs (Intel Xeon)."]}